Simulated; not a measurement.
{"formula": "Y2TiIr3", "space_group": "P6_3/mmc", "property": "plasma frequency and Fermi velocity", "method": {"name": "r²SCAN", "program": "The DFT code and BoltzTraP2 26.3.1", "known_error": "In our tests on 28 metals, its plasma frequencies missed the measured ones by 13% in the median and were mostly too high, most of all in the magnets Fe and FeSn, at 1.7 and 2.6 times the measured."}, "notes": ["BoltzTraP2 interpolated the bands from 504 irreducible k-points. The sums over the Fermi surface are at 300 K, without spin–orbit coupling. The plasma frequency is Drude's, unscreened. All electrons are taken to have one mean free path λ, which isn't calculated. Correlations that make electrons heavier are left out."], "values": {"plasma_frequency_eV": 2.81, "rms_fermi_velocity_1e5_m_per_s": 3.59, "resistivity_times_mean_free_path_1e-16_ohm_m2": 26.5, "lowest_plasma_frequency_eV": 1.86, "highest_plasma_frequency_eV": 4.1, "resistivity_times_mean_free_path_along_best_axis_1e-16_ohm_m2": 15.3, "resistivity_times_mean_free_path_along_worst_axis_1e-16_ohm_m2": 42.1}, "structure": {"cell": {"a": 5.6, "c": 8.049}, "sites": [["Y", "4f", "1/3", "2/3", 0.0607], ["Ti", "2a", 0, 0, 0], ["Ir", "6h", 0.8299, 0.6598, 0.25]], "relaxed_in": "r²SCAN", "starting_structure": "a guess, made by putting other elements into another crystal's structure, and relaxing or resizing it with learned potentials"}, "ground_state": {"method": "r²SCAN", "program": "dft", "energy_above_hull_meV_per_atom": 0, "magnetic_order": "none"}, "notes_on_the_results": {"notes": ["The plasma frequency is 1.86 eV in the ab plane and 4.10 along c, with a root mean square of 2.81. On their own k-mesh, these sums have 0.43 states per eV and atom at the Fermi level.", "The resistivity times λ is 42.1 × 10⁻¹⁶ Ω m² in the ab plane and 15.3 along c, with a harmonic mean of 26.5."]}, "run_times": {"this_property": ["r²SCAN single point with band energies (12 atoms, 245 k-points, bands at 48 k-points): 20 s on 4 vCPUs (AMD EPYC).", "r²SCAN single point with band energies, 6 runs (12 atoms, 245 k-points): from 11 s (bands at 95 k-points) to 20 s (bands at 504 k-points) on 16 vCPUs (AMD EPYC), summing to 96 s.", "BoltzTraP2, band interpolation and Boltzmann transport, 4 runs (12 atoms, 9 bands): from 4 s (48 irreducible k-points) to 6 s (504 irreducible k-points) on 4 vCPUs (Intel Xeon), summing to 19 s.", "Together these used 28 vCPU-minutes."]}}